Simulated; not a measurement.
{"series": "Adsorption of the chlorosilanes on Si(110), with one H on each top Si atom", "what_changes": "the number of Cl", "about": "These values are gathered from the members' own records, and the series may have further members that aren't given here. A pair of members is compared in the methods that have both. The methods disagree on it if two put it in opposite orders, each by more than any stated margin, and it's otherwise too close to tell if one is within that margin. Signs are counted likewise. A percentage is null where the mean size is within the margin. Agreement between methods doesn't show that they're right.", "quantities": [{"quantity": "adsorption energy, in eV", "methods_and_checks": ["Plane-wave PAW DFT, with one adsorbate in a periodic slab's cell. A learned potential proposed the poses, r²SCAN+rVV10 relaxed the best, and the other functionals took its lowest structure, which they relaxed again on metals and left as it was elsewhere, so another form may be lower in them. Each value is for the lowest structure found in which the adsorbate stays whole, counted from the clean slab and the free adsorbate, and is negative for binding. A member that reacted in every start, or in effect in its lowest structure, is missing. Reactions weren't searched for and no barrier was calculated, so a member with no remark on a lower product may be only metastable too. Members can also differ in their cell, as each one's coverage shows, and unlike surfaces in their slab's thickness and in how fully they're ended."], "members": [{"member": "SiH4", "note": "0.8 per nm²; no bond to the surface; its class is unchecked against measurements", "r²SCAN+rVV10": -0.15, "rev-vdW-DF2": -0.16, "RPBE-D3": -0.15, "HSE06-D3": -0.21, "ωB97M-V": -0.19}, {"member": "SiHCl3", "note": "0.8 per nm²; no bond to the surface; its class is unchecked against measurements", "r²SCAN+rVV10": -0.28, "rev-vdW-DF2": -0.29, "RPBE-D3": -0.29, "HSE06-D3": -0.4, "ωB97M-V": -0.35}, {"member": "SiCl4", "note": "0.8 per nm²; no bond to the surface; its class is unchecked against measurements", "r²SCAN+rVV10": -0.3, "rev-vdW-DF2": -0.3, "RPBE-D3": -0.3, "HSE06-D3": -0.42, "ωB97M-V": -0.37}], "agreement": {"margin": 0.05, "all methods": {"on_each_member's_sign": {"agree": 3, "disagree": 0}, "on_each_pair's_order": {"agree": 2, "disagree": 0, "too_close_to_tell": 1}}, "rev-vdW-DF2 against r²SCAN+rVV10": {"on_each_member's_sign": {"agree": 3, "disagree": 0}, "on_each_pair's_order": {"agree": 2, "disagree": 0, "too_close_to_tell": 1}, "mean_difference": -0.00667, "mean_absolute_difference_as_percent_of_the_mean_size": 2.7, "mean_absolute_difference_in_changes_between_members_as_percent_of_their_mean_size": 6.7}, "RPBE-D3 against r²SCAN+rVV10": {"on_each_member's_sign": {"agree": 3, "disagree": 0}, "on_each_pair's_order": {"agree": 2, "disagree": 0, "too_close_to_tell": 1}, "mean_difference": -0.00333, "mean_absolute_difference_as_percent_of_the_mean_size": 1.4, "mean_absolute_difference_in_changes_between_members_as_percent_of_their_mean_size": 6.7}, "HSE06-D3 against r²SCAN+rVV10": {"on_each_member's_sign": {"agree": 3, "disagree": 0}, "on_each_pair's_order": {"agree": 2, "disagree": 0, "too_close_to_tell": 1}, "mean_difference": -0.1, "mean_absolute_difference_as_percent_of_the_mean_size": 41.1, "mean_absolute_difference_in_changes_between_members_as_percent_of_their_mean_size": 40.0}, "ωB97M-V against r²SCAN+rVV10": {"on_each_member's_sign": {"agree": 3, "disagree": 0}, "on_each_pair's_order": {"agree": 2, "disagree": 0, "too_close_to_tell": 1}, "mean_difference": -0.06, "mean_absolute_difference_as_percent_of_the_mean_size": 24.7, "mean_absolute_difference_in_changes_between_members_as_percent_of_their_mean_size": 20.0}}}]}